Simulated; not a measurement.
{"property": "nucleation of a metal on a surface: a small cluster, flat against heaped", "metal": "Mo", "atoms": 5, "substrate": "bare Si₀.₅Ge₀.₅(100), with buckled dimers (p(2×2))", "series": ["Mo clusters on bare Si₀.₅Ge₀.₅(100), with buckled dimers (p(2×2)), by the number of atoms", "Clusters of 5 atoms on bare Si₀.₅Ge₀.₅(100), with buckled dimers (p(2×2)), by the metal", "Clusters of 5 Mo atoms, by the substrate"], "slab": "The slab was cut from the bulk crystal, with 7 atomic layers and an H-capped back. The lowest 2 layers and their H are held. Its cell has 72 atoms. The alloy is one random arrangement, with each layer half Ge and every dimer Si–Ge, whereas Ge gathers at a real face.", "method": "Plane-wave PAW DFT, with a dipole correction, a 2×2 k-mesh shifted off Γ and 0.03 eV of Gaussian smearing, from which the energies are extrapolated to none. r²SCAN+rVV10 (cutoff 510 eV) chose the structures. PBEsol (510 eV) and rev-vdW-DF2 (510 eV) relaxed those again wherever they give a value, with no wider search. All are on r²SCAN+rVV10's lattice. In the DFT code each final energy had a search for lower electronic states with collinear spins, which doesn't try every magnetic order. There is no spin–orbit, zero-point or thermal term, and no vibrations were calculated. The free atom is in each method's lowest state, which needn't be the real atom's.", "search": "The learned potentials PET-MAD-S v1.6.0 and PET-OMat-S v1.0.0 (with D3) and a third one relaxed 610 random, grown and altered starts, some of them as deep as the lone adatom, and any that split or came within 4.3 Å of its periodic image was dropped. r²SCAN+rVV10 at 450 eV on a 1×1 k-mesh shifted off Γ began to relax 32 of their low structures, and went on with 7, of which 3 had the full settings. A potential also chose some of the relaxations' steps, but every structure here ends on DFT's own forces (at most 0.06 eV/Å, or 0.08 in the other relaxed methods).", "definitions": "A cluster is heaped if an atom sits on top of others, or stands over 1.2 Å above one and clearly further from the slab, so an upright one counts. Any other is called flat, and can be tilted, puckered or even three-dimensional. Either may be a saddle. One under which a bond of the slab has parted counts apart, as reacted. Reactions, alloying and defects weren't searched for. But for their difference, the energies are of the lower of flat and heaped, and a positive binding is a gain.", "known_errors": "This method missed our own marks against measurements. In r²SCAN+rVV10, dimers' binding on metals had a median error of 47% (0.09 eV; always guessing the measured median gives 34%), too strong in 6 of 14, with the right sign in 10 of 11 changes over 0.1 eV. Lone atoms' binding, nearly all on metals, had a median error of 26% (0.53 eV; always guessing the measured median gives 15%), too strong in 21 of 26, with the right sign in 48 of 62 changes over 0.1 eV. Whether the flat cluster of six is the lower gave the observed wetting in 50 of 59 pairs, and wrongly said 'wets' in 9 and 'does not wet' in 0, while guessing that metals alone are wetted gets 50. No nitride, silica or passivated face was among these. A search of twice the effort from another seed, on 25 random pairs of this sort, ended over 0.1 eV lower for 8 of 129 structures and as much higher for 1 (by at most 1.2 eV, or 11% of that one's binding against free atoms). It found 6 forms that the first hadn't, and missed 3. With a denser mesh (and a metal one layer thicker) or a wider sheet, the binding per atom of 12 clusters of four against free atoms moved by at most 0.09 eV (2%). Heaped less flat moved by at most 0.11 eV (10% of its mean size), but for one case whose new search missed the lowest heap, by 2.0 eV.", "doubts": ["Some of these results are doubtful; see the notes after them."], "note": "Its flat form's atoms differ in height by 1.3 Å, so that form isn't a level layer. Its heaped form reaches 1.1 Å deeper than the flat one, into the surface or a hollow of it, and so isn't a mound on top.", "energies_eV": {"heaped less flat, for the whole cluster (positive if flat is lower)": {"r²SCAN+rVV10": -1.09}, "binding per atom, against lone adatoms": {"r²SCAN+rVV10": 0.63}, "energy per atom over the bulk metal": {"r²SCAN+rVV10": 1.51}, "binding per atom, against free atoms": {"r²SCAN+rVV10": 4.48}, "binding against two clusters, of 3 and 2 atoms": {"r²SCAN+rVV10": 0.55}}, "changes_of_form": ["In PBEsol the heaped cluster reacted with the surface.", "In rev-vdW-DF2 the heaped cluster reacted with the surface."], "reacted_over_the_lowest_intact_in_r²SCAN+rVV10_eV": -1.36, "structures_in_r²SCAN+rVV10": {"surface_cell_ang": [[11.07, 0.0], [0.0, 11.07]], "flat": {"shape": "three-dimensional", "raised_atoms": 0, "distances_between_neighbours_ang": [2.39, 2.42, 2.42, 2.42, 2.58, 2.66, 3.27], "each_atom's_nearest_in_the_slab_ang": ["Si 2.45, Ge 2.53, Ge 2.68", "Si 2.49, Si 2.66, Si 2.67, Si 2.70", "Si 2.50, Si 2.67, Ge 2.75, Ge 2.75", "Si 2.44, Si 2.46, Ge 2.58", "Ge 2.63"], "heights_over_the_clean_slab's_highest_atom_but_H_ang": [0.81, -0.33, -0.3, 0.79, 1.01], "largest_move_of_a_slab_atom_but_H_ang": 0.87, "bader_charge_e": 1.32, "atoms'_Hirshfeld_moments_muB": [0.1, -0.1, 0.0, 0.5, 0.1], "moment_of_the_cell_muB": 0.0, "highest_filled_and_lowest_empty_level_on_the_mesh_from_the_vacuum_eV": [-4.46, -4.15], "binding_within_the_cluster_lifted_off_and_frozen_eV": 8.06, "binding_of_that_frozen_cluster_to_the_slab_eV": 13.26, "distance_to_its_periodic_image_ang": 7.1, "atoms_from_its_middle_ang": ["Mo 0.26 2.02 0.42", "Mo -0.80 -2.01 -0.72", "Mo 2.04 0.81 -0.70", "Mo -2.07 -0.28 0.39", "Mo 0.57 -0.53 0.62"], "nearest_slab_atoms_ang": ["Si -1.79 1.77 -0.90", "Si -2.38 -0.26 -2.05", "Si 0.59 -3.30 -2.34", "Si 3.35 -0.59 -2.31", "Ge 0.35 2.50 -2.06", "Ge -4.42 -1.05 -0.36", "Ge 2.12 -2.10 -0.81", "Si -0.94 -1.76 -3.37", "Si -0.56 -4.67 -0.70", "Si 4.70 0.65 -0.75", "Ge 1.16 4.43 -0.32", "Ge 1.84 0.95 -3.44"]}, "heaped": {"shape": "three-dimensional", "raised_atoms": 3, "distances_between_neighbours_ang": [2.38, 2.45, 2.47, 2.53, 2.64, 2.66, 2.69, 2.94, 3.01], "each_atom's_nearest_in_the_slab_ang": ["Si 2.55, Si 2.58, Ge 2.62", "Si 2.49, Si 2.55, Si 2.56", "Si 2.48, Si 2.64, Si 2.67, Si 2.68", "Si 2.55, Si 2.55, Ge 2.57", "Si 2.46"], "heights_over_the_clean_slab's_highest_atom_but_H_ang": [0.55, -1.45, -1.14, 0.52, 0.7], "largest_move_of_a_slab_atom_but_H_ang": 0.99, "bader_charge_e": 1.56, "atoms'_Hirshfeld_moments_muB": [0.0, -0.1, 0.3, 0.0, 1.2], "moment_of_the_cell_muB": 2.0, "highest_filled_and_lowest_empty_level_on_the_mesh_from_the_vacuum_eV": [-4.75, -4.42], "binding_within_the_cluster_lifted_off_and_frozen_eV": 8.98, "binding_of_that_frozen_cluster_to_the_slab_eV": 13.42, "distance_to_its_periodic_image_ang": 8.1, "atoms_from_its_middle_ang": ["Mo 1.07 -0.46 0.71", "Mo -0.73 -0.57 -1.29", "Mo 1.27 1.56 -0.97", "Mo -0.61 1.22 0.68", "Mo -1.00 -1.76 0.86"], "nearest_slab_atoms_ang": ["Si 0.96 -2.91 -0.09", "Si 0.48 0.60 -3.12", "Si -1.25 1.89 -1.69", "Si -0.27 3.61 -0.15", "Si 1.77 -0.95 -1.69", "Ge -3.08 0.99 0.01", "Ge 3.56 -0.03 0.00", "Ge -1.12 -3.71 -1.27", "Ge -2.55 -2.28 -2.75", "Ge -1.11 -0.86 -4.23", "Ge 3.12 3.32 -2.72", "Ge 1.62 4.74 -1.30", "Si 4.47 1.77 -1.42", "Ge -4.06 -0.86 -1.36"]}, "reacted": {"shape": "three-dimensional", "distances_between_neighbours_ang": [2.34, 2.85, 2.87, 2.93, 3.13, 3.14, 3.35], "each_atom's_nearest_in_the_slab_ang": ["Si 2.43, Si 2.49, Si 2.56, Ge 2.58, Ge 2.66, Si 2.68", "Si 2.52, Si 2.53, Ge 2.58, Si 2.65", "Si 2.48, Si 2.56, Si 2.56, Ge 2.72, Ge 2.78, Si 2.82", "Si 2.46, Ge 2.46, Ge 2.47, Si 2.49, Si 2.53", "Si 2.44, Ge 2.47, Ge 2.52, Si 2.53, Ge 2.71"], "heights_over_the_clean_slab's_highest_atom_but_H_ang": [-1.84, 0.2, -1.79, 0.06, -0.4], "slab_bonds_parted": {"Ge–Ge": 3, "Ge–Si": 3, "Si–Si": 2}, "largest_move_of_a_slab_atom_but_H_ang": 3.35, "atoms'_Hirshfeld_moments_muB": [0.0, 0.0, 0.0, 0.0, 0.0], "moment_of_the_cell_muB": 0.0, "highest_filled_and_lowest_empty_level_on_the_mesh_from_the_vacuum_eV": [-4.74, -4.47], "distance_to_its_periodic_image_ang": 7.6, "atoms_from_its_middle_ang": ["Mo -0.19 -0.70 -1.08", "Mo 1.66 0.31 0.96", "Mo 2.10 1.45 -1.04", "Mo -1.36 1.07 0.82", "Mo -2.21 -2.13 0.35"], "nearest_slab_atoms_ang": ["Si -0.42 1.70 -1.40", "Si -0.38 -1.05 1.56", "Ge -3.35 2.47 1.23", "Ge -3.00 -0.02 -0.68", "Si 1.88 -0.49 -2.57", "Si 1.93 -1.81 -0.40", "Ge -1.69 -2.67 -2.05", "Si -4.73 -1.90 0.32", "Si 0.56 2.69 0.59", "Ge -0.39 -1.01 -3.64", "Ge 4.13 -0.23 0.41", "Ge 0.05 -3.49 -0.23", "Ge 3.65 3.22 -2.40", "Ge 2.32 1.69 -3.81", "Si 4.92 1.67 -1.01", "Ge 2.29 4.38 -0.61", "Ge -1.45 4.16 1.18"]}}, "lone_adatom": {"binding_against_the_free_atom_eV": {"r²SCAN+rVV10": 3.85, "rev-vdW-DF2": 4.48}, "in_r²SCAN+rVV10": {"each_atom's_nearest_in_the_slab_ang": ["Si 2.41, Si 2.41, Ge 2.42, Ge 2.46, Si 2.51, Ge 2.60"], "heights_over_the_clean_slab's_highest_atom_but_H_ang": [-0.15], "largest_move_of_a_slab_atom_but_H_ang": 0.59, "bader_charge_e": 0.41, "atoms'_Hirshfeld_moments_muB": [1.0], "moment_of_the_cell_muB": 2.0, "highest_filled_and_lowest_empty_level_on_the_mesh_from_the_vacuum_eV": [-5.01, -4.46]}}, "free_atom's_unpaired_electrons": {"r²SCAN+rVV10": 6.0, "PBEsol": 6.0, "rev-vdW-DF2": 6.0, "HSE06+D3(BJ)": 6.0}, "bulk_metal_cohesive_energy_eV": {"r²SCAN+rVV10": 5.99, "PBEsol": 7.12, "rev-vdW-DF2": 6.76}, "clean_slab_in_r²SCAN+rVV10": {"band_edges_from_the_vacuum_on_a_2x2_mesh_through_Gamma_eV": [-5.27, -4.82]}, "other_runs": "Those of the lone adatom, the clean slab and the other references are in this pair's record of two atoms, and each smaller cluster's in its own.", "notes_on_the_results": {"doubts": ["Under the lone adatom, a slab atom over 4.5 Å away moved by 0.5 Å, so its energy may include a change of the surface itself.", "Under the flat cluster of 4, a slab atom over 4.5 Å away moved by 0.9 Å, so its energy may include a change of the surface itself.", "An atom of the flat cluster of 4 lies 1.2 Å below the slab's highest atom but H, and so in the surface or a hollow of it.", "An atom of the heaped cluster of 4 lies 1.4 Å below the slab's highest atom but H, and so in the surface or a hollow of it.", "Under the flat cluster, a slab atom over 4.5 Å away moved by 0.5 Å, so its energy may include a change of the surface itself.", "Under the heaped cluster, a slab atom over 4.5 Å away moved by 1.0 Å, so its energy may include a change of the surface itself.", "An atom of the heaped cluster lies 1.4 Å below the slab's highest atom but H, and so in the surface or a hollow of it.", "With 4 Mo, a heaped structure that was about 0.8 eV lower on the rough settings didn't keep that form as it was relaxed further. So the heaped one that is left lies high, and the energies that would rest on it are left out.", "With 1, 2, 3, 4 and 5 Mo a reacted structure lies lower in r²SCAN+rVV10, so the intact ones that the energies use are only metastable.", "The program questioned the state or energy of the lone adatom in HSE06+D3(BJ) (dispersion_reference_change), the heaped cluster of 4 in HSE06+D3(BJ) (dispersion_reference_change) and the clean slab in HSE06+D3(BJ) (dispersion_reference_change)."]}, "run_times": ["relaxations with a learned potential, and not DFT, 5 runs (77 atoms): 1 to 38 s each on one shared H100.", "search for a cluster's structures on the learned potential PET-MAD-S v1.6.0 (77 atoms): 652 s on 8 vCPUs (Intel Xeon).", "search for a cluster's structures on the learned potential PET-OMat-S v1.0.0 (77 atoms): 386 s on 8 vCPUs (AMD EPYC).", "r²SCAN+rVV10 points of a first look at a cluster, in the DFT code, 13 runs (77 atoms): 175 to 713 s each on 8 vCPUs (AMD EPYC, AMD EPYC 9755, Intel Xeon).", "r²SCAN+rVV10 points of a first look at a cluster (first steps chosen on PET-MAD-S v1.6.0, corrected to them), in the DFT code, 11 runs (77 atoms): 152 to 2,077 s each on 8 vCPUs (AMD EPYC, AMD EPYC 9755, Intel Xeon).", "r²SCAN+rVV10 points of a first look at a cluster (first steps chosen on PET-OMat-S v1.0.0, corrected to them), in the DFT code, 5 runs (77 atoms): 390 to 677 s each on 8 vCPUs (AMD EPYC, Intel Xeon).", "r²SCAN+rVV10 points that relax a cluster (first steps chosen on PET-MAD-S v1.6.0, corrected to them), in the DFT code (77 atoms): 348 s on 8 vCPUs (AMD EPYC).", "r²SCAN+rVV10 points that relax a cluster, in the DFT code, 3 runs (77 atoms): 565 to 1,177 s each on 8 vCPUs (AMD EPYC, Intel Xeon).", "r²SCAN+rVV10 points that relax a cluster (first steps chosen on PET-OMat-S v1.0.0, corrected to them), in the DFT code, 2 runs (77 atoms): 133 to 267 s each on 8 vCPUs (AMD EPYC).", "r²SCAN+rVV10 points that relax a cluster, with the search for lower states, in the DFT code (77 atoms): 679 s on 16 vCPUs (AMD EPYC).", "r²SCAN+rVV10 points that relax a cluster, with the search for lower states (first steps chosen on PET-OMat-S v1.0.0, corrected to them), in the DFT code, 2 runs (77 atoms): 499 to 2,418 s each on 16 vCPUs (Intel Xeon).", "search for a cluster's structures at the lone adatom's depth, on the learned potential PET-MAD-S v1.6.0, 2 runs (77 atoms): 162 to 245 s each on 16 vCPUs (AMD EPYC).", "search for a cluster's structures at the lone adatom's depth, on the learned potential PET-OMat-S v1.0.0, 2 runs (77 atoms): 89 to 238 s each on 16 vCPUs (AMD EPYC, Intel Xeon).", "r²SCAN+rVV10 points of a first look at a cluster (first steps chosen on PET-MAD-S v1.6.0, corrected to them), in the DFT code, 2 runs (77 atoms): 23 to 31 s each on one H100.", "r²SCAN+rVV10 points of a first look at a cluster (first steps chosen on PET-OMat-S v1.0.0, corrected to them), in the DFT code (77 atoms): 22 s on one H100.", "r²SCAN+rVV10 points that relax a cluster (first steps chosen on PET-MAD-S v1.6.0, corrected to them), in the DFT code (77 atoms): 36 s on one H100.", "PBEsol points that relax a cluster, with the search for lower states, in the DFT code (77 atoms): 538 s on 16 vCPUs (Intel Xeon).", "rev-vdW-DF2 points that relax a cluster, with the search for lower states, in the DFT code (77 atoms): 411 s on 16 vCPUs (Intel Xeon).", "r²SCAN+rVV10 single points of a cluster lifted off its slab, with the search for lower states, in the DFT code, 2 runs (5 atoms): 986 to 1,050 s each on 8 vCPUs (Intel Xeon).", "PBEsol points that relax a cluster, with the search for lower states (first steps chosen on PET-OMat-S v1.0.0, corrected to them), in the DFT code (77 atoms): 275 s on 16 vCPUs (AMD EPYC).", "rev-vdW-DF2 points that relax a cluster, with the search for lower states (first steps chosen on PET-OMat-S v1.0.0, corrected to them), in the DFT code (77 atoms): 410 s on 16 vCPUs (AMD EPYC)."]}